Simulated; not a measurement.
{"formula": "Zr3Ni2Ga6", "space_group": "Pmmn", "property": "orbital make-up of the electronic states", "method": {"name": "r²SCAN, with Löwdin's projections of the states", "program": "our DFT code", "known_error": "In our tests on 61 crystals, our DFT code and VASP agreed within 0.05 eV on a centre and 1 point on a share nine times in ten, but another choice of orbitals often changes a share by 10 to 60% of itself, and typically moves a centre by 0.1 eV, or by 0.3 for an early metal's d and 0.7 for a metal's p."}, "notes": ["Our DFT code projects the states on free atoms' orbitals, made orthogonal by Löwdin's method, and our own script averages over energy, so counts and shares are approximate.", "A shell's centre is the mean energy of the middle 80% of its filled states, over all its element's atoms, and its marks are the means around their 10% and 90% points. Its count includes its share of the bonds, so a formally empty shell has one too.", "Energies are from the Fermi level, and states are counted down to −12 eV, or −17 for Zr 4d, Ga 4s and Ga 4p. A shell may have gaps between its marks, so its centre is a mean and needn't be a level. Weight in a distant band can pull a mark far out, and the centre too.", "Densities of states are of both spins, and are converged to about 5%, except beside narrow peaks and in dips. Those at the Fermi level are averaged over about 0.1 eV, so beside a steep edge they take in its tail.", "The rest of the states lies in shells that aren't named, such as most elements' outer s, or in no orbital, as between the atoms. Most metals' empty p shells aren't projected on, so their neighbours' counts and shares take in part of that weight."], "caution": "The crystal's structure or ground state is in some doubt; see the notes after the results.", "values": {"filled_shells": {"Zr 4d": {"electrons_per_atom": 3.2, "centre_eV": -2.18, "lower_mark_eV": -6.0, "upper_mark_eV": -0.4}, "Ni 3d": {"electrons_per_atom": 8.8, "centre_eV": -1.98, "lower_mark_eV": -3.2, "upper_mark_eV": -0.8}, "Ga 4s": {"electrons_per_atom": 1.1, "centre_eV": -6.79, "lower_mark_eV": -10.2, "upper_mark_eV": -3.0}, "Ga 4p": {"electrons_per_atom": 2.2, "centre_eV": -3.5, "lower_mark_eV": -8.2, "upper_mark_eV": -1.0}}, "states_at_the_fermi_level_per_eV_per_atom": 0.38, "mean_states_per_eV_per_atom_in_ranges_from_the_fermi_level": {"−1.5 to 0 eV": 0.71, "−0.3 to 0 eV": 0.55, "0 to 0.3 eV": 0.43, "0 to 1.5 eV": 0.42}, "shares_at_the_fermi_level_percent": {"Zr 4d": 44, "Ni 3d": 28, "Ga 4p": 22, "Ga 4s": 3, "the rest": 4}, "states_at_the_fermi_level_per_eV_per_atom_of_its_element": {"Zr 4d": 0.6, "Ni 3d": 0.57, "Ga 4s": 0.023, "Ga 4p": 0.15}}, "structure": {"origin_choice": 2, "cell": {"a": 5.359, "b": 8.621, "c": 7.634}, "sites": [["Zr", "2a", 0.25, 0.25, 0.2345], ["Zr", "4e", 0.25, 0.5343, 0.648], ["Ni", "4c", 0, 0, 0], ["Ga", "2a", 0.25, 0.25, 0.8777], ["Ga", "2b", 0.25, 0.75, 0.9345], ["Ga", "4e", 0.25, 0.5658, 0.2534], ["Ga", "4f", 0.0106, 0.25, 0.556]], "relaxed_in": "r²SCAN", "starting_structure": "a guess, made by putting other elements into another crystal's structure, and relaxing or resizing it with learned potentials"}, "ground_state": {"method": "r²SCAN", "program": "our DFT code", "energy_above_hull_meV_per_atom": 63, "magnetic_order": "antiferromagnetic", "kind_of_order_is_decided_in_this_method": false}, "notes_on_the_results": {"notes": ["Within 1.5 eV of the Fermi level the density of states, per eV and atom and averaged over about 0.1 eV, is highest (1.09) at −1.35 eV. Within 1.5 eV of the Fermi level it is lowest (0.29) at +1.20 eV.", "The remaining notes are on the crystal's structure and ground state.", "The magnetic order is undecided, since the lowest states are too close to rank with confidence. DFT often gives a metal weak moments that the real one lacks, so this one's may not be real."]}, "run_times": {"this_property": ["Our DFT code, r²SCAN single point with density of states (22 atoms, 140 k-points, 864-point k-mesh for the density of states, spin-polarised): 8.1 min on 16 vCPUs (Intel Xeon)."]}}